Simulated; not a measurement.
{"formula": "KAtCl4", "space_group": "I4/mcm", "property": "effective masses", "method": {"name": "r²SCAN+rVV10 without spin–orbit coupling or phonons, as the bare bands' conductivity masses, averaged over each edge's carriers at 300 K", "program": "The DFT code and BoltzTraP2 26.3.1"}, "notes": ["A carrier's mass is the harmonic mean over directions.", "The distance to the next band is the least at one k-point, among the states within 0.1 eV of the edge.", "Spin–orbit coupling on its heavy atoms can change the masses markedly.", "Coordinates of k are in the reciprocal axes of the conventional cell.", "The remaining notes are on the crystal's structure and ground state.", "Rough estimates, from structures that learned potentials relaxed, put some other structures of this formula higher, and DFT didn't calculate them.", "Nearly all the compounds of At from which the hull is built are copies of like elements' compounds, so a missing competing phase is likelier than usual.", "Spin–orbit coupling, left out unless a result names it, is strong in At. In our r²SCAN tests it raised four astatides' formation energies by 0.2 eV per At atom, lowered KAtF₄'s by as much, and narrowed the astatides' gaps by up to 0.9 eV.", "The gap of a halide in r²SCAN+rVV10 is typically 25 to 35% too narrow, by our tests."], "caution": "Some of these results are doubtful; see the notes after them.", "values": {"electron_mass_mₑ": 1.2, "electron_masses_by_direction_mₑ": {"in the ab plane": 1.7, "along c": 0.77}, "electron_density_of_states_mass_mₑ": 1.8, "effective_density_of_conduction_states_at_300_K_per_cm3": 6e+19, "conduction_bottom_at": "zone-boundary point k = (0, 0, 1)", "distance_to_the_next_conduction_band_eV": 0.01, "hole_mass_mₑ": 23, "hole_masses_by_direction_mₑ": {"in the ab plane": 28, "along c": 17}, "hole_density_of_states_mass_mₑ": 22, "effective_density_of_valence_states_at_300_K_per_cm3": 2.6e+21, "valence_top_at": "near k = (0.17, 0.17, 1)", "distance_to_the_next_valence_band_eV": 0.0}, "structure": {"cell": {"a": 7.473, "c": 13.558}, "sites": [["K", "4a", 0, 0, 0.25], ["At", "4d", 0, 0.5, 0], ["Cl", "16l", 0.174, 0.674, 0.134]], "relaxed_in": "r²SCAN+rVV10", "starting_structure": "a guess, made by putting other elements into another crystal's structure, with its cell estimated from like compounds, by learned potentials and a fit to DFT's volumes"}, "ground_state": {"method": "r²SCAN+rVV10", "program": "dft", "energy_above_hull_meV_per_atom": 0, "magnetic_order": "none"}, "notes_on_the_results": {"notes": ["The valence band comes within 0.02 eV of its top at the zone-boundary point k = (0, 0, 1) too."], "on_the_method": {"known_error": "We have no test on bands as narrow as its holes', whose masses depend strongly on the functional, and whose real carriers often hop as small polarons, while in our tests the electrons' masses of 12 semiconductors were 8% off HSE06's."}}, "run_times": {"this_property": ["r²SCAN+rVV10 single point with band energies, 2 runs (12 atoms, 3×3×3 k-mesh): 12 s (bands at 1 k-point) and 15 s (bands at 20 k-points) on 4 vCPUs (AMD EPYC).", "r²SCAN+rVV10 single point with band energies, 5 runs (12 atoms, 3×3×3 k-mesh): from 13 s (bands at 64 k-points) to 65 s (bands at 320 k-points) on 16 vCPUs (Intel Xeon), summing to 2.9 min.", "BoltzTraP2, band interpolation and Boltzmann transport (12 atoms, 6 bands, 434 irreducible k-points): 9 s on 4 vCPUs (Intel Xeon).", "Together these used 48 vCPU-minutes."]}}